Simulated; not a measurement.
{"series": "Wet etching of Si(OH)₃–OSi(OH)₃ by F⁻", "what_changes": "the number of explicit waters", "about": "These values are gathered from the members' own records, and the series may have further members that aren't given here. A pair of members is compared in the methods that have both. The methods disagree on it if two put it in opposite orders, each by more than any stated margin, and it's otherwise too close to tell if one is within that margin. Signs are counted likewise. A percentage is null where the mean size is within the margin. Agreement between methods doesn't show that they're right.", "quantities": [{"quantity": "the free-energy barrier at 25 °C, in kJ/mol, as the largest rise from the separate reactants, their complex or an intermediate", "methods_and_checks": ["Each cluster is a free molecule, whose name gives the bond that breaks after a dash, or as atoms 1 and 2 of its SMILES, and one step's rate isn't a film's etch rate. The functionals' values are def2-TZVPD single points by PySCF 2.15.1, in SMD water unless another continuum is named, on B3LYP-D4's structures, which a learned potential proposed, and with B3LYP-D4's vibrations. Any CCSD(T) is Psi4 1.11's DLPNO, with MP2's correction to the basis limit and ωB97M-V's solvation. The separate reactants are the cluster alone, and the etchant with its waters, each at 1 mol/L but for water, which is pure. Every method's barrier is along the path whose top is the lowest found by ωB97M-V, though it may start from a minimum beside that path, and every method's highest free energy is on that same path, which needn't be the lowest by the other methods. These calculations missed their check against measurements. ωB97M-V's barriers are 13 kJ/mol (17%) off on average for molecules in water, and order 49 of 53 clearly different pairs rightly, but its differences are about as far off as the measured ones are large. Against films' etch rates it's 27 kJ/mol (30%) off for Si, Ge and their compounds, and 44 (54%) too low for metals' oxides. It orders only 24 of 35 clear pairs of films rightly, and wrongly makes nitride faster than silica in dilute HF, and Ge slower than Si in H₂O₂.", {"for": ["no further water molecules", "1 further water molecule"], "about": "The continuum alone hydrates a small ion too weakly, so with few waters the separate reactants lie too high, by tens of kJ/mol where there are none, and the levels above them are too low. The barrier can still be much higher, with so little water to carry a proton or hydrate the group that leaves."}], "members": [{"member": "no further water molecules", "note": "Associative.", "ωB97M-V": 39.7, "PBE0-D3(BJ)": 47.8, "r²SCAN-D4": 44.5, "LC-ωPBE-D3(BJ)": 48.8, "CCSD(T)": 38.2, "ωB97M-V in C-PCM": 41.8}, {"member": "1 further water molecule", "note": "Associative.", "ωB97M-V": 47.4, "PBE0-D3(BJ)": 52.8, "r²SCAN-D4": 50.6, "LC-ωPBE-D3(BJ)": 52.0, "CCSD(T)": 43.9, "ωB97M-V in C-PCM": 50.1}, {"member": "2 further water molecules", "note": "Associative.", "ωB97M-V": 55.5, "PBE0-D3(BJ)": 65.9, "r²SCAN-D4": 60.4, "LC-ωPBE-D3(BJ)": 64.1, "CCSD(T)": 54.0, "ωB97M-V in C-PCM": 56.2}, {"member": "3 further water molecules", "note": "Associative.", "ωB97M-V": 54.3, "PBE0-D3(BJ)": 62.9, "r²SCAN-D4": 57.6, "LC-ωPBE-D3(BJ)": 63.0, "CCSD(T)": 52.8, "ωB97M-V in C-PCM": 54.6}, {"member": "6 further water molecules", "note": "Associative.", "ωB97M-V": 53.9, "PBE0-D3(BJ)": 65.7, "r²SCAN-D4": 59.5, "LC-ωPBE-D3(BJ)": 63.9, "ωB97M-V in C-PCM": 61.3}], "agreement": {"margin": 4.0, "all methods": {"on_each_member's_sign": {"agree": 5, "disagree": 0}, "on_each_pair's_order": {"agree": 6, "disagree": 0, "too_close_to_tell": 4}}, "PBE0-D3(BJ) against ωB97M-V": {"on_each_member's_sign": {"agree": 5, "disagree": 0}, "on_each_pair's_order": {"agree": 7, "disagree": 0, "too_close_to_tell": 3}, "mean_difference": 8.86, "mean_absolute_difference_as_percent_of_the_mean_size": 17.7, "mean_absolute_difference_in_changes_between_members_as_percent_of_their_mean_size": 39.2}, "r²SCAN-D4 against ωB97M-V": {"on_each_member's_sign": {"agree": 5, "disagree": 0}, "on_each_pair's_order": {"agree": 7, "disagree": 0, "too_close_to_tell": 3}, "mean_difference": 4.36, "mean_absolute_difference_as_percent_of_the_mean_size": 8.7, "mean_absolute_difference_in_changes_between_members_as_percent_of_their_mean_size": 16.6}, "LC-ωPBE-D3(BJ) against ωB97M-V": {"on_each_member's_sign": {"agree": 5, "disagree": 0}, "on_each_pair's_order": {"agree": 6, "disagree": 0, "too_close_to_tell": 4}, "mean_difference": 8.2, "mean_absolute_difference_as_percent_of_the_mean_size": 16.3, "mean_absolute_difference_in_changes_between_members_as_percent_of_their_mean_size": 29.4}, "ωB97M-V in C-PCM against ωB97M-V": {"on_each_member's_sign": {"agree": 5, "disagree": 0}, "on_each_pair's_order": {"agree": 7, "disagree": 0, "too_close_to_tell": 3}, "mean_difference": 2.64, "mean_absolute_difference_as_percent_of_the_mean_size": 5.3, "mean_absolute_difference_in_changes_between_members_as_percent_of_their_mean_size": 42.1}, "CCSD(T) against ωB97M-V": {"on_each_member's_sign": {"agree": 4, "disagree": 0}, "on_each_pair's_order": {"agree": 5, "disagree": 0, "too_close_to_tell": 1}, "mean_difference": -2.0, "mean_absolute_difference_as_percent_of_the_mean_size": 4.1, "mean_absolute_difference_in_changes_between_members_as_percent_of_their_mean_size": 11.0}}}, {"quantity": "the path's highest free energy above the separate reactants at 25 °C, in kJ/mol", "methods_and_checks": ["Each cluster is a free molecule, whose name gives the bond that breaks after a dash, or as atoms 1 and 2 of its SMILES, and one step's rate isn't a film's etch rate. The functionals' values are def2-TZVPD single points by PySCF 2.15.1, in SMD water unless another continuum is named, on B3LYP-D4's structures, which a learned potential proposed, and with B3LYP-D4's vibrations. Any CCSD(T) is Psi4 1.11's DLPNO, with MP2's correction to the basis limit and ωB97M-V's solvation. The separate reactants are the cluster alone, and the etchant with its waters, each at 1 mol/L but for water, which is pure. Every method's barrier is along the path whose top is the lowest found by ωB97M-V, though it may start from a minimum beside that path, and every method's highest free energy is on that same path, which needn't be the lowest by the other methods. These calculations missed their check against measurements. ωB97M-V's barriers are 13 kJ/mol (17%) off on average for molecules in water, and order 49 of 53 clearly different pairs rightly, but its differences are about as far off as the measured ones are large. Against films' etch rates it's 27 kJ/mol (30%) off for Si, Ge and their compounds, and 44 (54%) too low for metals' oxides. It orders only 24 of 35 clear pairs of films rightly, and wrongly makes nitride faster than silica in dilute HF, and Ge slower than Si in H₂O₂.", {"for": ["no further water molecules", "1 further water molecule"], "about": "The continuum alone hydrates a small ion too weakly, so with few waters the separate reactants lie too high, by tens of kJ/mol where there are none, and the levels above them are too low. The barrier can still be much higher, with so little water to carry a proton or hydrate the group that leaves."}], "members": [{"member": "no further water molecules", "ωB97M-V": -24.7, "PBE0-D3(BJ)": -23.4, "r²SCAN-D4": -33.7, "LC-ωPBE-D3(BJ)": -12.5, "CCSD(T)": -29.5, "ωB97M-V in C-PCM": -22.3}, {"member": "1 further water molecule", "ωB97M-V": 9.7, "PBE0-D3(BJ)": 12.0, "r²SCAN-D4": 2.2, "LC-ωPBE-D3(BJ)": 20.9, "CCSD(T)": 7.6, "ωB97M-V in C-PCM": 7.6}, {"member": "2 further water molecules", "ωB97M-V": 35.2, "PBE0-D3(BJ)": 38.2, "r²SCAN-D4": 28.0, "LC-ωPBE-D3(BJ)": 48.2, "CCSD(T)": 36.3, "ωB97M-V in C-PCM": 29.3}, {"member": "3 further water molecules", "ωB97M-V": 49.9, "PBE0-D3(BJ)": 49.4, "r²SCAN-D4": 39.9, "LC-ωPBE-D3(BJ)": 61.9, "CCSD(T)": 52.6, "ωB97M-V in C-PCM": 40.8}, {"member": "6 further water molecules", "ωB97M-V": 53.3, "PBE0-D3(BJ)": 50.0, "r²SCAN-D4": 41.7, "LC-ωPBE-D3(BJ)": 63.9, "ωB97M-V in C-PCM": 42.2}], "agreement": {"margin": 4.0, "all methods": {"on_each_member's_sign": {"agree": 4, "disagree": 0, "too_close_to_tell": 1}, "on_each_pair's_order": {"agree": 9, "disagree": 0, "too_close_to_tell": 1}}, "PBE0-D3(BJ) against ωB97M-V": {"on_each_member's_sign": {"agree": 5, "disagree": 0}, "on_each_pair's_order": {"agree": 9, "disagree": 0, "too_close_to_tell": 1}, "mean_difference": 0.56, "mean_absolute_difference_as_percent_of_the_mean_size": 6.0, "mean_absolute_difference_in_changes_between_members_as_percent_of_their_mean_size": 7.8}, "r²SCAN-D4 against ωB97M-V": {"on_each_member's_sign": {"agree": 4, "disagree": 0, "too_close_to_tell": 1}, "on_each_pair's_order": {"agree": 9, "disagree": 0, "too_close_to_tell": 1}, "mean_difference": -9.06, "mean_absolute_difference_as_percent_of_the_mean_size": 26.2, "mean_absolute_difference_in_changes_between_members_as_percent_of_their_mean_size": 5.8}, "LC-ωPBE-D3(BJ) against ωB97M-V": {"on_each_member's_sign": {"agree": 5, "disagree": 0}, "on_each_pair's_order": {"agree": 9, "disagree": 0, "too_close_to_tell": 1}, "mean_difference": 11.8, "mean_absolute_difference_as_percent_of_the_mean_size": 34.1, "mean_absolute_difference_in_changes_between_members_as_percent_of_their_mean_size": 3.0}, "ωB97M-V in C-PCM against ωB97M-V": {"on_each_member's_sign": {"agree": 5, "disagree": 0}, "on_each_pair's_order": {"agree": 9, "disagree": 0, "too_close_to_tell": 1}, "mean_difference": -5.16, "mean_absolute_difference_as_percent_of_the_mean_size": 17.7, "mean_absolute_difference_in_changes_between_members_as_percent_of_their_mean_size": 17.3}, "CCSD(T) against ωB97M-V": {"on_each_member's_sign": {"agree": 4, "disagree": 0}, "on_each_pair's_order": {"agree": 6, "disagree": 0}, "mean_difference": -0.775, "mean_absolute_difference_as_percent_of_the_mean_size": 9.0, "mean_absolute_difference_in_changes_between_members_as_percent_of_their_mean_size": 10.3}}}]}